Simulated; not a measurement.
{"material": "P6₃/mmc Sc₂O₂S(0001) on P4₂/mnm SnO₂(110)", "family": "junctions of semiconductors and insulators", "design": {"substrate": "SnO2", "film": "Sc2O2S", "fit": 1}, "method": "One abrupt interface between two stoichiometric slabs in vacuum, at 0 K, with the film strained to the substrate. Indices are on the axes of each space group's standard setting. Each crystal was relaxed beforehand in r²SCAN+rVV10 in VASP. The learned potential PET-MAD ranked its faces and endings, and with D3 chose the arrangement, and but for magnetic metals and some other magnets set the film's thinning and inner displacements and each slab's far face, which DFT holds as they are. r²SCAN+rVV10 in our DFT code (PAW, 480 eV, dipole correction) relaxed up to 6 Å on each side of the interface, and the same atoms of each slab alone, for up to three pairs of endings. The values are those of the pair with the highest work of separation less the cost of its two cuts, which is the potential's less what the bare slabs gain in DFT. Band edges are those of the unstrained bulk crystals in HSE06, plus any spin–orbit shift from r²SCAN in VASP, lined up by the atoms' potentials in each slab's middle, and followed to the interface along any field there.", "check_against_measurements": {"summary": "The valence offsets were compared with published measurements on 103 pairs, whatever face was measured, and the conduction offsets on 40, many of them derived from measured gaps. They were 0.91 and 0.93 eV off (root mean square). Half of the valence offsets were within 0.38 eV, but 19 missed by over 1 eV, and the worst by 3.9 eV. Sorted afterwards, those with a face that is said to be made neutral by a partly filled plane, or with a warning of a field, did no better than predicting no change, and those with a gap of over 6 eV were about 1.2 eV off. The work and the dipole are unchecked. About a fifth of the library was added after this comparison: most of its magnets, ordered alloys and semimetals, every crystal of over 24 atoms, and those with Pr, Nd or a noble gas.", "properties": {"valence offset": {"bar": "missed, with a mean error in a change of 0.92 eV, against a bar of 0.35 and 1.76 for predicting no change", "least_change_taken_as_resolved": "0.95 eV"}, "conduction offset": {"bar": "missed, with a mean error in a change of 0.70 eV, against a bar of 0.35 and 1.42 for predicting no change", "least_change_taken_as_resolved": "0.95 eV"}}}, "warnings": ["Nothing tests how far the two crystals would react in time, or whether this interface could be grown. Other faces, endings or oxygen contents can give very different values."], "caution": "Some of these results are doubtful; see the notes after them.", "substrate": {"formula": "SnO2", "space_group": "P4_2/mnm", "lattice_lengths_A": [4.752, 4.752, 3.205], "face": "(110)", "cells_in_the_ending": 1, "outer_planes_before_relaxing": "O, Sn₂O₂ at 1.3 Å, O at 2.6 Å", "on_the_relaxed_bare_face": "each element's outermost atom lies at a depth of 0.0 Å for O and 1.2 Å for Sn", "hse06_gap_eV": 2.85, "r2scan_rvv10_gap_without_spin_orbit_coupling_eV": 1.75, "spin_orbit_coupling_included": true, "bare_ionisation_energy_eV": 9.12, "bare_electron_affinity_eV": 6.27}, "film": {"formula": "Sc2O2S", "space_group": "P6_3/mmc", "lattice_lengths_A": [3.527, 3.527, 12.538], "face": "(0001)", "cells_in_the_ending": 1, "outer_planes_before_relaxing": "O, Sc at 0.5 Å, S at 2.3 Å", "on_the_relaxed_bare_face": "each element's outermost atom lies at a depth of 0.0 Å for O, 0.6 Å for Sc and 2.4 Å for S", "note": "The lattice lengths are the unstrained crystal's, and the bare levels the strained film's.", "hse06_gap_eV": 3.24, "r2scan_rvv10_gap_without_spin_orbit_coupling_eV": 2.39, "spin_orbit_coupling_included": false, "bare_ionisation_energy_eV": 5.98, "bare_electron_affinity_eV": 2.74}, "fit": "4 cells of Sc₂O₂S(0001) on 2 of SnO₂(110), with [1-100] along [001], in 43.1 Å² and 132 atoms; the film is strained by +4.9% and −4.7% in the plane and +0.1% along its normal", "values": {"valence_offset_eV": 2.7, "conduction_offset_eV": 3.09, "work_of_separation_J_per_m2": 0.86, "shortest_distance_across_A": 2.18, "interface_dipole_eV": -0.44, "alignment": "staggered (type II), with the lower conduction edge in SnO₂ and the higher valence edge in Sc₂O₂S"}, "standard_errors": {"valence_offset_eV": 0.2, "conduction_offset_eV": 0.2, "interface_dipole_eV": 0.2}, "definitions": {"valence_offset_eV": "The film's valence edge less the substrate's.", "conduction_offset_eV": "The film's conduction edge less the substrate's.", "work_of_separation_J_per_m2": "The energy to part the interface into two relaxed slabs, with the film still strained.", "shortest_distance_across_A": "The shortest distance between an atom of the substrate and one of the film.", "interface_dipole_eV": "How far joining raises the film's levels against the substrate's, from where a common vacuum level puts them.", "standard_errors": "Rough allowances for tied endings, a field in a slab, charge in r²SCAN's bands or a semimetal's gap on the k-mesh. They aren't statistical, and leave out the method's own error."}, "search": ["the learned potential PET-MAD, with D3's dispersion, relaxed 32 placings, and has a work of separation of 1.00 J/m² for this one", "SnO₂ ends, before relaxing and in one cell of its face, in O, Sn₂O₂ at 1.3 Å, O at 2.6 Å", "Sc₂O₂S ends, before relaxing and in one cell of its face, in O, Sc at 0.5 Å, S at 2.3 Å"], "other_endings": [], "bonding": "shortest distance across 2.18 Å (Sc–O, the film's atom first); contacts within 1.17 times their covalent radii and 0.7 Å of both atoms' shortest: Sc–O 4.6 per nm² at 2.18–2.19 Å", "structure": {"cell_A": [[6.41, 0.0, 0.0], [0.0, 6.72, 0.0], [0.0, 0.0, 51.84]], "symbols": "O Sn Sn O O O O Sn Sn O O O O Sn Sn O O O O Sn Sn O O O O Sn Sn O O O O Sn Sn O O O O Sn Sn O O O O Sn Sn O O O O Sn Sn O O O O Sn Sn O O O O Sn Sn O O O O Sn Sn O O O O Sc S Sc O O Sc S Sc O O Sc S Sc O O Sc S Sc O O Sc S Sc O O Sc S Sc O O Sc S Sc O O Sc S Sc O O Sc S Sc O O Sc S Sc O O Sc S Sc O O Sc S Sc O", "substrate_atoms": 72, "positions_from_the_learned_potential_A": [[6.41, 0.0, 6.7], [6.41, 3.36, 8.14], [1.6, 6.72, 7.87], [1.6, 2.11, 7.87], [1.6, 4.6, 7.87], [0.0, 6.72, 9.31], [6.41, 3.36, 10.13], [6.41, 6.72, 11.36], [1.6, 3.36, 11.45], [1.6, 5.4, 11.41], [1.6, 1.31, 11.41], [0.0, 3.36, 12.71], [0.0, 0.0, 13.45], [0.0, 3.36, 14.76], [1.6, 0.0, 14.76], [1.6, 2.05, 14.76], [1.6, 4.67, 14.76], [0.0, 0.0, 16.07], [0.0, 3.36, 16.81], [0.0, 0.0, 18.12], [1.6, 3.36, 18.12], [1.6, 5.41, 18.12], [1.6, 1.31, 18.12], [0.0, 3.36, 19.43], [0.0, 0.0, 20.17], [6.41, 3.37, 21.49], [1.6, 6.72, 21.42], [1.59, 2.05, 21.52], [1.61, 4.67, 21.51], [0.0, 6.69, 22.75], [6.4, 3.4, 23.57], [0.01, 6.62, 24.74], [1.59, 3.35, 24.94], [1.69, 5.45, 24.92], [1.54, 1.25, 25.01], [6.39, 3.6, 26.16], [3.2, 0.0, 6.7], [3.2, 3.36, 8.14], [4.81, 6.72, 7.87], [4.81, 2.11, 7.87], [4.81, 4.6, 7.87], [3.21, 6.72, 9.31], [3.2, 3.36, 10.13], [3.2, 6.72, 11.36], [4.81, 3.36, 11.45], [4.81, 5.4, 11.41], [4.81, 1.31, 11.41], [3.2, 3.36, 12.71], [3.2, 0.0, 13.45], [3.2, 3.36, 14.76], [4.81, 0.0, 14.76], [4.81, 2.05, 14.76], [4.81, 4.67, 14.76], [3.2, 0.0, 16.07], [3.2, 3.36, 16.81], [3.2, 0.0, 18.12], [4.81, 3.36, 18.12], [4.81, 5.41, 18.12], [4.81, 1.31, 18.12], [3.2, 3.36, 19.43], [3.2, 0.0, 20.17], [3.2, 3.35, 21.49], [4.81, 0.0, 21.42], [4.81, 2.05, 21.51], [4.8, 4.67, 21.52], [3.21, 0.03, 22.75], [3.2, 3.33, 23.58], [3.22, 0.11, 24.74], [4.79, 3.38, 24.94], [4.74, 5.48, 25.02], [4.89, 1.28, 24.91], [3.18, 3.12, 26.16], [4.48, 0.83, 45.14], [3.41, 2.51, 44.56], [2.36, 0.83, 42.78], [3.39, 2.51, 40.98], [4.51, 0.83, 40.47], [3.33, 2.51, 38.85], [4.44, 0.83, 38.32], [2.27, 0.83, 36.52], [4.44, 0.83, 34.72], [3.32, 2.51, 34.2], [4.51, 0.83, 32.6], [3.4, 2.52, 32.03], [2.35, 0.83, 30.3], [3.35, 2.56, 28.26], [4.44, 0.8, 27.87], [4.48, 4.19, 45.14], [3.41, 5.87, 44.56], [2.36, 4.19, 42.78], [3.39, 5.87, 40.98], [4.51, 4.19, 40.47], [3.33, 5.87, 38.85], [4.44, 4.19, 38.32], [2.27, 4.19, 36.52], [4.44, 4.19, 34.72], [3.32, 5.87, 34.2], [4.51, 4.19, 32.6], [3.39, 5.87, 32.06], [2.34, 4.18, 30.27], [3.4, 5.9, 28.58], [4.49, 4.3, 28.04], [1.27, 2.51, 45.14], [0.2, 4.19, 44.56], [5.57, 2.51, 42.78], [0.19, 4.19, 40.98], [1.31, 2.51, 40.47], [0.12, 4.19, 38.85], [1.24, 2.51, 38.32], [5.47, 2.51, 36.52], [1.24, 2.51, 34.72], [0.12, 4.19, 34.2], [1.31, 2.51, 32.6], [0.2, 4.19, 32.03], [5.54, 2.52, 30.27], [0.15, 4.15, 28.26], [1.28, 2.41, 28.04], [1.27, 5.87, 45.14], [0.2, 0.83, 44.56], [5.57, 5.87, 42.78], [0.19, 0.83, 40.98], [1.31, 5.87, 40.47], [0.12, 0.83, 38.85], [1.24, 5.87, 38.32], [5.47, 5.87, 36.52], [1.24, 5.87, 34.72], [0.12, 0.83, 34.2], [1.3, 5.87, 32.6], [0.19, 0.84, 32.06], [5.56, 5.87, 30.3], [0.2, 0.81, 28.59], [1.24, 5.9, 27.87]], "relaxed_positions_A": [[6.41, 0.0, 6.7], [6.41, 3.36, 8.14], [1.6, 6.72, 7.87], [1.6, 2.11, 7.87], [1.6, 4.6, 7.87], [0.0, 6.72, 9.31], [6.41, 3.36, 10.13], [6.41, 6.72, 11.36], [1.6, 3.36, 11.45], [1.6, 5.4, 11.41], [1.6, 1.31, 11.41], [0.0, 3.36, 12.71], [0.0, 0.0, 13.45], [0.0, 3.36, 14.76], [1.6, 0.0, 14.76], [1.6, 2.05, 14.76], [1.6, 4.67, 14.76], [0.0, 0.0, 16.07], [0.0, 3.36, 16.81], [0.0, 0.0, 18.12], [1.6, 3.36, 18.12], [1.6, 5.41, 18.12], [1.6, 1.31, 18.12], [0.0, 3.36, 19.43], [0.0, 0.0, 20.17], [6.41, 3.37, 21.5], [1.61, 6.72, 21.45], [1.6, 2.05, 21.49], [1.61, 4.67, 21.48], [0.01, 6.68, 22.77], [6.41, 3.39, 23.56], [0.03, 6.61, 24.77], [1.59, 3.35, 24.94], [1.7, 5.44, 24.88], [1.54, 1.25, 24.98], [6.39, 3.61, 26.14], [3.2, 0.0, 6.7], [3.2, 3.36, 8.14], [4.81, 6.72, 7.87], [4.81, 2.11, 7.87], [4.81, 4.6, 7.87], [3.21, 6.72, 9.31], [3.2, 3.36, 10.13], [3.2, 6.72, 11.36], [4.81, 3.36, 11.45], [4.81, 5.4, 11.41], [4.81, 1.31, 11.41], [3.2, 3.36, 12.71], [3.2, 0.0, 13.45], [3.2, 3.36, 14.76], [4.81, 0.0, 14.76], [4.81, 2.05, 14.76], [4.81, 4.67, 14.76], [3.2, 0.0, 16.07], [3.2, 3.36, 16.81], [3.2, 0.0, 18.12], [4.81, 3.36, 18.12], [4.81, 5.41, 18.12], [4.81, 1.31, 18.12], [3.2, 3.36, 19.43], [3.2, 0.0, 20.17], [3.21, 3.35, 21.5], [4.81, 0.0, 21.45], [4.82, 2.05, 21.48], [4.8, 4.67, 21.49], [3.21, 0.04, 22.77], [3.2, 3.33, 23.56], [3.23, 0.11, 24.77], [4.79, 3.37, 24.94], [4.75, 5.47, 24.98], [4.91, 1.28, 24.87], [3.18, 3.11, 26.14], [4.44, 0.83, 45.12], [3.37, 2.52, 44.55], [2.33, 0.83, 42.76], [3.36, 2.51, 40.96], [4.48, 0.83, 40.45], [3.29, 2.51, 38.83], [4.41, 0.83, 38.31], [2.24, 0.83, 36.51], [4.41, 0.83, 34.7], [3.29, 2.51, 34.18], [4.48, 0.83, 32.57], [3.37, 2.52, 32.03], [2.33, 0.83, 30.26], [3.35, 2.56, 28.25], [4.41, 0.79, 27.78], [4.44, 4.19, 45.12], [3.37, 5.88, 44.55], [2.33, 4.19, 42.76], [3.36, 5.87, 40.96], [4.48, 4.19, 40.45], [3.29, 5.87, 38.83], [4.41, 4.19, 38.31], [2.24, 4.19, 36.51], [4.41, 4.19, 34.7], [3.29, 5.87, 34.18], [4.48, 4.19, 32.56], [3.36, 5.87, 32.05], [2.3, 4.19, 30.23], [3.41, 5.89, 28.54], [4.49, 4.3, 28.0], [1.24, 2.51, 45.12], [0.17, 4.2, 44.55], [5.53, 2.51, 42.76], [0.15, 4.19, 40.96], [1.27, 2.51, 40.45], [0.09, 4.19, 38.83], [1.21, 2.51, 38.31], [5.44, 2.51, 36.51], [1.21, 2.51, 34.7], [0.09, 4.19, 34.18], [1.27, 2.51, 32.56], [0.16, 4.19, 32.03], [5.51, 2.52, 30.23], [0.15, 4.15, 28.25], [1.28, 2.41, 27.99], [1.24, 5.87, 45.12], [0.17, 0.84, 44.55], [5.53, 5.87, 42.76], [0.15, 0.83, 40.96], [1.27, 5.87, 40.45], [0.09, 0.83, 38.83], [1.21, 5.87, 38.31], [5.44, 5.87, 36.51], [1.21, 5.87, 34.7], [0.09, 0.83, 34.18], [1.27, 5.87, 32.57], [0.15, 0.84, 32.05], [5.54, 5.88, 30.26], [0.21, 0.81, 28.54], [1.21, 5.92, 27.79]], "largest_force_eV_per_A": 0.017}, "notes_on_the_results": {"warnings": ["The slab of SnO₂ carries a field, by which its levels are put 0.15 eV lower at the interface than in its middle. The values are less sure for that.", "In r²SCAN's narrower gaps the two crystals' bands overlap, so charge that passes between them may make the offsets too small."]}, "run_times": ["structure search with the learned potential PET-MAD and D3 (132 atoms): 294 s on 16 vCPUs (AMD EPYC).", "r²SCAN+rVV10 potentials and edges of a bulk crystal in our DFT code, 2 runs (6 to 10 atoms): 6 to 7 s each on 16 vCPUs (Intel Xeon).", "HSE06 band edges of a bulk crystal in our DFT code, 2 runs (6 to 10 atoms): 5 to 10 s each on 16 vCPUs (AMD EPYC).", "r²SCAN+rVV10 relaxation of a slab in our DFT code, 3 runs (60 to 132 atoms): 33 to 370 s each on 16 vCPUs (AMD EPYC, Intel Xeon).", "r²SCAN+rVV10 single point of a slab in our DFT code, 3 runs (60 to 132 atoms): 22 to 179 s each on 16 vCPUs (AMD EPYC, Intel Xeon)."]}